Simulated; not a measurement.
{"series": "Adsorption of EtOH on rutile TiO₂(110)", "what_changes": "how the surface is ended", "about": "These values are gathered from the members' own records, and the series may have further members that aren't given here. A pair of members is compared in the methods that have both. The methods disagree on it if two put it in opposite orders, each by more than any stated margin, and it's otherwise too close to tell if one is within that margin. Signs are counted likewise. A percentage is null where the mean size is within the margin. Agreement between methods doesn't show that they're right.", "quantities": [{"quantity": "adsorption energy, in eV", "methods_and_checks": ["Plane-wave PAW DFT, with one adsorbate in a periodic slab's cell. A learned potential proposed the poses, r²SCAN+rVV10 relaxed the best, and the other functionals took its lowest structure, which they relaxed again on metals and left as it was elsewhere, so another form may be lower in them. Each value is for the lowest structure found in which the adsorbate stays whole, counted from the clean slab and the free adsorbate, and is negative for binding. A member that reacted in every start, or in effect in its lowest structure, is missing. Reactions weren't searched for and no barrier was calculated, so a member with no remark on a lower product may be only metastable too. Members can also differ in their cell, as each one's coverage shows, and unlike surfaces in their slab's thickness and in how fully they're ended."], "members": [{"member": "bare rutile TiO₂(110)", "note": "0.9 per nm²; O bonded to the surface's Ti at 2.14 Å, hydrogen-bonded", "r²SCAN+rVV10": -1.47, "rev-vdW-DF2": -1.28, "RPBE-D3": -1.19, "HSE06-D3": -1.46, "ωB97M-V": -1.5}, {"member": "chlorinated rutile TiO₂(110), with 2.6 terminal Cl and 2.6 bridging Cl per nm²", "note": "0.9 per nm²; O bonded to the surface's Ti at 2.07 Å, hydrogen-bonded; its class is unchecked against measurements", "r²SCAN+rVV10": -1.62, "rev-vdW-DF2": -1.42, "RPBE-D3": -1.27, "HSE06-D3": -1.61, "ωB97M-V": -1.66}, {"member": "fluorinated rutile TiO₂(110), with 5.2 terminal F and 5.2 bridging F per nm²", "note": "0.9 per nm²; O bonded to the surface's Ti at 2.20 Å, hydrogen-bonded; counted from a metastable form of the clean slab; its class is unchecked against measurements", "r²SCAN+rVV10": -0.68, "rev-vdW-DF2": -0.49, "RPBE-D3": -0.34, "HSE06-D3": -0.55, "ωB97M-V": -0.6}], "agreement": {"margin": 0.05, "all methods": {"on_each_member's_sign": {"agree": 3, "disagree": 0}, "on_each_pair's_order": {"agree": 3, "disagree": 0}}, "rev-vdW-DF2 against r²SCAN+rVV10": {"on_each_member's_sign": {"agree": 3, "disagree": 0}, "on_each_pair's_order": {"agree": 3, "disagree": 0}, "mean_difference": 0.193, "mean_absolute_difference_as_percent_of_the_mean_size": 15.4, "mean_absolute_difference_in_changes_between_members_as_percent_of_their_mean_size": 1.1}, "RPBE-D3 against r²SCAN+rVV10": {"on_each_member's_sign": {"agree": 3, "disagree": 0}, "on_each_pair's_order": {"agree": 3, "disagree": 0}, "mean_difference": 0.323, "mean_absolute_difference_as_percent_of_the_mean_size": 25.7, "mean_absolute_difference_in_changes_between_members_as_percent_of_their_mean_size": 7.4}, "HSE06-D3 against r²SCAN+rVV10": {"on_each_member's_sign": {"agree": 3, "disagree": 0}, "on_each_pair's_order": {"agree": 3, "disagree": 0}, "mean_difference": 0.05, "mean_absolute_difference_as_percent_of_the_mean_size": 4.0, "mean_absolute_difference_in_changes_between_members_as_percent_of_their_mean_size": 12.8}, "ωB97M-V against r²SCAN+rVV10": {"on_each_member's_sign": {"agree": 3, "disagree": 0}, "on_each_pair's_order": {"agree": 3, "disagree": 0}, "mean_difference": 0.00333, "mean_absolute_difference_as_percent_of_the_mean_size": 4.0, "mean_absolute_difference_in_changes_between_members_as_percent_of_their_mean_size": 12.8}}}]}